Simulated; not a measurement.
{"series": "Adsorption of SiH3(NSi2H6) on bare oxides", "what_changes": "the oxide", "about": "These values are gathered from the members' own records, and the series may have further members that aren't given here. A pair of members is compared in the methods that have both. The methods disagree on it if two put it in opposite orders, each by more than any stated margin, and it's otherwise too close to tell if one is within that margin. Signs are counted likewise. A percentage is null where the mean size is within the margin. Agreement between methods doesn't show that they're right.", "quantities": [{"quantity": "adsorption energy, in eV", "methods_and_checks": ["Plane-wave PAW DFT, with one adsorbate in a periodic slab's cell. A learned potential proposed the poses, r²SCAN+rVV10 relaxed the best, and the other functionals took its lowest structure, which they relaxed again on metals and left as it was elsewhere, so another form may be lower in them. Each value is for the lowest structure found in which the adsorbate stays whole, counted from the clean slab and the free adsorbate, and is negative for binding. A member that reacted in every start, or in effect in its lowest structure, is missing. Reactions weren't searched for and no barrier was calculated, so a member with no remark on a lower product may be only metastable too. Members can also differ in their cell, as each one's coverage shows, and unlike surfaces in their slab's thickness and in how fully they're ended."], "members": [{"member": "bare MgO(100)", "note": "0.7 per nm²; Si bonded to the surface's O at 1.70 Å; the search also met a lower product of a reaction, at -1.52 eV in r²SCAN+rVV10; its class is unchecked against measurements", "r²SCAN+rVV10": -1.26, "rev-vdW-DF2": -0.86, "RPBE-D3": -1.36, "HSE06-D3": -1.79, "ωB97M-V": -1.23}, {"member": "bare α-Al₂O₃(0001)", "note": "0.7 per nm²; Si bonded to the surface's O at 1.71 Å; the search also met a lower product of a reaction, at -2.51 eV in r²SCAN+rVV10; its class is unchecked against measurements", "r²SCAN+rVV10": -2.04, "rev-vdW-DF2": -1.87, "RPBE-D3": -1.89, "HSE06-D3": -2.33, "ωB97M-V": -2.04}, {"member": "bare α-quartz SiO₂(0001), closed by siloxane bridges", "note": "0.7 per nm²; no bond to the surface; its class is unchecked against measurements", "r²SCAN+rVV10": -0.42, "rev-vdW-DF2": -0.41, "RPBE-D3": -0.45, "HSE06-D3": -0.61, "ωB97M-V": -0.51}, {"member": "bare anatase TiO₂(101)", "note": "0.9 per nm²; H bonded to the surface's Ti at 2.20 Å; the search also met a lower product of a reaction, at -1.42 eV in r²SCAN+rVV10; that product may have a partly filled band, so its energy may depend more than usual on the coverage; its class is unchecked against measurements; its own record has a doubt", "r²SCAN+rVV10": -0.92, "rev-vdW-DF2": -0.75, "RPBE-D3": -0.88, "HSE06-D3": -1.17, "ωB97M-V": -0.98}, {"member": "bare Cu₂O(111)", "note": "0.8 per nm²; Si bonded to the surface's O at 1.70 Å, with 2 Si–H bonds much stretched; counted from a metastable form of the clean slab; the search also met a lower product of a reaction, at -2.83 eV in r²SCAN+rVV10; its class is unchecked against measurements; its own record has a doubt", "r²SCAN+rVV10": -1.65, "rev-vdW-DF2": -1.41, "RPBE-D3": -1.8, "HSE06-D3": -2.16, "ωB97M-V": -1.94}, {"member": "bare wurtzite ZnO(10-10)", "note": "0.7 per nm²; H partly bonded to the surface's Zn at 1.95 Å; the search also met a lower product of a reaction, at -3.57 eV in r²SCAN+rVV10; its class is unchecked against measurements", "r²SCAN+rVV10": -1.32, "rev-vdW-DF2": -1.06, "RPBE-D3": -1.34, "HSE06-D3": -1.41, "ωB97M-V": -1.23}, {"member": "bare β-Ga₂O₃(010)", "note": "0.7 per nm²; Si bonded to the surface's O at 1.78 Å; counted from a metastable form of the clean slab; the search also met a lower product of a reaction, at -3.66 eV in r²SCAN+rVV10; its class is unchecked against measurements", "r²SCAN+rVV10": -2.19, "rev-vdW-DF2": -1.68, "RPBE-D3": -1.41, "HSE06-D3": -2.32, "ωB97M-V": -2.0}, {"member": "bare bixbyite Y₂O₃(111)", "note": "0.5 per nm²; Si bonded to the surface's O at 1.66 Å; the search also met a lower product of a reaction, at -2.72 eV in r²SCAN+rVV10; its class is unchecked against measurements", "r²SCAN+rVV10": -2.07, "rev-vdW-DF2": -1.69, "RPBE-D3": -1.62, "HSE06-D3": -2.44, "ωB97M-V": -2.04}, {"member": "bare monoclinic ZrO₂(-111)", "note": "0.8 per nm²; N bonded to the surface's Zr at 2.37 Å; the search also met a lower product of a reaction, at -2.47 eV in r²SCAN+rVV10; its class is unchecked against measurements", "r²SCAN+rVV10": -1.6, "rev-vdW-DF2": -1.26, "RPBE-D3": -1.14, "HSE06-D3": -2.0, "ωB97M-V": -1.72}, {"member": "bare bixbyite In₂O₃(111)", "note": "0.6 per nm²; Si bonded to the surface's O at 1.83 Å; the search also met a lower product of a reaction, at -3.06 eV in r²SCAN+rVV10; that product may have a partly filled band, so its energy may depend more than usual on the coverage; its class is unchecked against measurements; its own record has a doubt", "r²SCAN+rVV10": -1.42, "rev-vdW-DF2": -1.0, "RPBE-D3": -0.73, "HSE06-D3": -1.62, "ωB97M-V": -1.47}, {"member": "bare rutile SnO₂(110)", "note": "0.8 per nm²; Si bonded to the surface's O at 1.74 Å; the search also met a lower product of a reaction, at -3.75 eV in r²SCAN+rVV10; that product may have a partly filled band, so its energy may depend more than usual on the coverage; its class is unchecked against measurements; its own record has a doubt", "r²SCAN+rVV10": -1.77, "rev-vdW-DF2": -1.34, "RPBE-D3": -0.94, "HSE06-D3": -1.97, "ωB97M-V": -1.86}, {"member": "bare hexagonal La₂O₃(0001)", "note": "0.8 per nm²; Si bonded to the surface's O at 1.69 Å; its class is unchecked against measurements", "r²SCAN+rVV10": -1.39, "rev-vdW-DF2": -0.9, "RPBE-D3": -0.56, "HSE06-D3": -2.01, "ωB97M-V": -1.36}, {"member": "bare monoclinic HfO₂(-111)", "note": "0.8 per nm²; Si bonded to the surface's O at 1.67 Å; the search also met a lower product of a reaction, at -2.66 eV in r²SCAN+rVV10; its class is unchecked against measurements", "r²SCAN+rVV10": -1.86, "rev-vdW-DF2": -1.43, "RPBE-D3": -1.28, "HSE06-D3": -2.2, "ωB97M-V": -1.98}], "agreement": {"margin": 0.05, "all methods": {"on_each_member's_sign": {"agree": 13, "disagree": 0}, "on_each_pair's_order": {"agree": 51, "disagree": 22, "too_close_to_tell": 5}}, "rev-vdW-DF2 against r²SCAN+rVV10": {"on_each_member's_sign": {"agree": 13, "disagree": 0}, "on_each_pair's_order": {"agree": 68, "disagree": 4, "too_close_to_tell": 6}, "mean_difference": 0.327, "mean_absolute_difference_as_percent_of_the_mean_size": 21.3, "mean_absolute_difference_in_changes_between_members_as_percent_of_their_mean_size": 29.8}, "RPBE-D3 against r²SCAN+rVV10": {"on_each_member's_sign": {"agree": 13, "disagree": 0}, "on_each_pair's_order": {"agree": 54, "disagree": 19, "too_close_to_tell": 5}, "mean_difference": 0.347, "mean_absolute_difference_as_percent_of_the_mean_size": 25.7, "mean_absolute_difference_in_changes_between_members_as_percent_of_their_mean_size": 78.2}, "HSE06-D3 against r²SCAN+rVV10": {"on_each_member's_sign": {"agree": 13, "disagree": 0}, "on_each_pair's_order": {"agree": 66, "disagree": 4, "too_close_to_tell": 8}, "mean_difference": -0.317, "mean_absolute_difference_as_percent_of_the_mean_size": 20.7, "mean_absolute_difference_in_changes_between_members_as_percent_of_their_mean_size": 33.9}, "ωB97M-V against r²SCAN+rVV10": {"on_each_member's_sign": {"agree": 13, "disagree": 0}, "on_each_pair's_order": {"agree": 69, "disagree": 1, "too_close_to_tell": 8}, "mean_difference": -0.0346, "mean_absolute_difference_as_percent_of_the_mean_size": 6.0, "mean_absolute_difference_in_changes_between_members_as_percent_of_their_mean_size": 23.5}}}]}